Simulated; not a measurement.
{"series": "Thermal ALD on Al₃Ta(110) from TaCp(CO)4", "what_changes": "the co-reactant", "about": "These values are gathered from the members' own records, and the series may have further members that aren't given here. A pair of members is compared in the methods that have both. The methods disagree on it if two put it in opposite orders, each by more than any stated margin, and it's otherwise too close to tell if one is within that margin. Signs are counted likewise. A percentage is null where the mean size is within the margin. Agreement between methods doesn't show that they're right.", "quantities": [{"quantity": "the width of the film's window of self-limited growth up to 400 °C, in K (25 for each temperature in it)", "methods_and_checks": ["Our own mean-field simulations of thermal ALD on one face of the film, every 25 °C from 50 to 650 °C, with rate constants from plane-wave DFT: rev-vdW-DF2's structures and vibrations, and each functional's single points. Doses are 10 Pa of the precursor for 2 s and 100 Pa of each co-reactant for 10 s. optB88-vdW is close kin to rev-vdW-DF2, and RPBE has no dispersion, which can give a molecule a false barrier to landing. The model has only the film's own surface and buries free carbon only where a quantity says so, so it can miss the decomposition that ends a real window. It assumes that by-products never return, so that an uphill cycle can run, that a dose of Si or B limits itself, and that just one layer of a compound film can react in a cycle, and mixes freely. It also assumes that H and a co-reactant's own species don't crowd the precursor's, though in DFT's layers they do. Many windows rest on that, so a note gives rev-vdW-DF2's value with shared crowding where it differs. Each cycle has its own list of steps, whose choice can change a carbon-bearing precursor's growth hundreds of times, and decide whether there is any. A full layer can jam, since a step's products need their whole size in it, which can give a false lack of growth. Growth can be very sensitive to those sizes: making one residue 7% smaller cut one cycle's a hundredfold, and giving fragments that differ only in H their own sizes, in place of one, moved some onsets by over 200 K, in several functionals alike. Growth counts as the film's where it's near its composition, the precursor doesn't go on depositing with its residues, and no one foreign solid stays favoured, with over one atom a nm² of its foreign elements on the face, through all the doses (in unlimited growth, the precursor's) of the last cycle, or of most of the last ones where they swing. One usually is after some dose, so a real film may be impure. Growth doesn't count as self-limited where a longer dose of the precursor, or of a co-reactant with Al or Zn, was found to raise the deposit steeply, to several layers. All four functionals put every checked deposition from a halide, a carbonyl or RuO4 too far uphill, by about half of its enthalpy's mean size, so a lack of growth, or etching, may be false even where they agree. This model missed our pass mark against published processes (70% of each outcome right, and temperatures within 50 K, better than guessing their median and 75% in order). So did an earlier version, whose cases guided its changes. It ran at its own doses, on flat faces, and is fitted to no case, but wasn't built blind to any. Growth counted, self-limited or not, at any temperature that the paper tried, unless one foreign solid stayed favoured. The figures are rev-vdW-DF2's. Its new cases are too few for a pass. Of 6 processes that grew the metal, it grew it in 3, but all of those are just old cases with one more dose. In 6 that grew an oxide or a nitride, it grew no metal, but nothing else either. For 7 precursors, its temperatures of decomposition were a mean 219 K from the published ones (42% of the absolute temperature; +162 K with its sign), or 120 K (23%; +40 K) if their carbon can become graphite, against 85 K for guessing their median. Many of the published ones are only upper bounds, and one is disputed. On the old cases, which are no test of the changes, it grew the metal in 19 of the 24 that did (RPBE in 4, and rev-vdW-DF2 in 2 if every adsorbate crowds every other), and wrongly in 3 of the 11 that didn't. It was off by 78 K (16%; +58 K) in 18 lowest reported temperatures of growth, against 47 K for guessing, and by 267 K (50%; +255 K) in 8 of decomposition, or 126 K (24%; +37 K) with graphite, against 86 K. Temperatures outside 50 to 650 °C count as those ends, and without graphite 9 of the 15 precursors didn't decompose below 650 °C. Most of the processes that grew the metal burn the ligands of Ru, Rh or Ir, and none confirms the model's growth from a chloride, or of a silicide or an aluminide. The model also missed our pass mark on published processes for Co, Cu, Ni, Pt, W and four nitrides, with no silicide or aluminide among them. They were listed beforehand, but the model was then changed after runs on closely related cycles, and a few weren't calculated. In rev-vdW-DF2 it grew the metal in 13 of 15 that did (7 if every adsorbate crowds every other, and 4 in RPBE), though two of those were only a Cu precursor's own decomposition. The count stayed at 13 until more of nitrogen's steps were added, which made it 14, but that came after these results had been seen, so the gain is no test. It grew the metal in just 2 of 12 more that had been set aside as poorer tests. It grew a conducting nitride in 2 of 10 that did, and only from 450 °C. Of 28 that gave an oxide, another nitride or nothing, it wrongly grew the conductor in 11 (4 with that crowding), and nothing in 14. With O₂ or O₃ as the only co-reactant, all 12 processes of Co, Cu, Ni and W really gave oxides, but it gave the metal in 7. It was off by a mean 122 K (23% of the absolute temperature; +89 K with its sign) in 11 lowest reported temperatures of growth, most of all on the nitrides, against 79 K for guessing their median. In 11 temperatures of decomposition, many only bounds and none on Cu or Ni, it was off by 264 K (51%; +264 K), or 135 K (26%; +84 K) with graphite, against 66 K. Those figures count as 650 °C the 2 that didn't grow below that, and the 7 that didn't decompose (1 with graphite)."], "members": [{"member": "Al(C2H5)3", "note": "The precursor's carbon has no sink in the model's main runs, so any that stays shuts the face, and limits the growth by assumption. A lack of deposition by the precursor alone, or a window's upper end, is therefore no sign that it's stable. In the other limit, if its carbon can also become graphite with no barrier, which may be too easy, the precursor alone first goes on depositing at 550 °C in rev-vdW-DF2. Only bare C atoms and chains become graphite, so any other fragments can jam the face, and delay that by over 100 K.", "rev-vdW-DF2": 0.0, "r²SCAN+rVV10": 0.0, "optB88-vdW": 0.0, "RPBE": 0.0}, {"member": "Al(CH3)2Cl and then H2", "note": "The precursor's carbon has no sink in the model's main runs, so any that stays shuts the face, and limits the growth by assumption. A lack of deposition by the precursor alone, or a window's upper end, is therefore no sign that it's stable. In the other limit, if its carbon can also become graphite with no barrier, which may be too easy, the precursor alone first goes on depositing at 550 °C in rev-vdW-DF2. Only bare C atoms and chains become graphite, so any other fragments can jam the face, and delay that by over 100 K.", "rev-vdW-DF2": 0.0, "r²SCAN+rVV10": 0.0, "optB88-vdW": 0.0, "RPBE": 0.0}, {"member": "Al(CH3)3", "note": "The precursor's carbon has no sink in the model's main runs, so any that stays shuts the face, and limits the growth by assumption. A lack of deposition by the precursor alone, or a window's upper end, is therefore no sign that it's stable. In the other limit, if its carbon can also become graphite with no barrier, which may be too easy, the precursor alone first goes on depositing at 550 °C in rev-vdW-DF2. Only bare C atoms and chains become graphite, so any other fragments can jam the face, and delay that by over 100 K.", "rev-vdW-DF2": 0.0, "r²SCAN+rVV10": 0.0, "optB88-vdW": 0.0, "RPBE": 0.0}, {"member": "Al(CH3)3 and then H2", "note": "The precursor's carbon has no sink in the model's main runs, so any that stays shuts the face, and limits the growth by assumption. A lack of deposition by the precursor alone, or a window's upper end, is therefore no sign that it's stable. In the other limit, if its carbon can also become graphite with no barrier, which may be too easy, the precursor alone first goes on depositing at 550 °C in rev-vdW-DF2. Only bare C atoms and chains become graphite, so any other fragments can jam the face, and delay that by over 100 K.", "rev-vdW-DF2": 0.0, "r²SCAN+rVV10": 0.0, "optB88-vdW": 0.0, "RPBE": 0.0}, {"member": "Al(CH3CH(CH2)CH3)3", "note": "The precursor's carbon has no sink in the model's main runs, so any that stays shuts the face, and limits the growth by assumption. A lack of deposition by the precursor alone, or a window's upper end, is therefore no sign that it's stable. In the other limit, if its carbon can also become graphite with no barrier, which may be too easy, the precursor alone first goes on depositing at 550 °C in rev-vdW-DF2. Only bare C atoms and chains become graphite, so any other fragments can jam the face, and delay that by over 100 K. Near or below the simulated amounts of H*, DFT's layers rebuild the face or react, so their saturation is unsure, and a real face may go on reacting.", "rev-vdW-DF2": 0.0, "r²SCAN+rVV10": 0.0, "optB88-vdW": 0.0, "RPBE": 0.0}, {"member": "Al(N(CH3)2)3 and then H2", "note": "The precursor's carbon has no sink in the model's main runs, so any that stays shuts the face, and limits the growth by assumption. A lack of deposition by the precursor alone, or a window's upper end, is therefore no sign that it's stable. In the other limit, if its carbon can also become graphite with no barrier, which may be too easy, the precursor alone first goes on depositing at 550 °C in rev-vdW-DF2. Only bare C atoms and chains become graphite, so any other fragments can jam the face, and delay that by over 100 K.", "rev-vdW-DF2": 0.0, "r²SCAN+rVV10": 0.0, "optB88-vdW": 0.0, "RPBE": 0.0}, {"member": "AlCl3 and then H2", "note": "The precursor's carbon has no sink in the model's main runs, so any that stays shuts the face, and limits the growth by assumption. A lack of deposition by the precursor alone, or a window's upper end, is therefore no sign that it's stable. In the other limit, if its carbon can also become graphite with no barrier, which may be too easy, the precursor alone first goes on depositing at 550 °C in rev-vdW-DF2. Only bare C atoms and chains become graphite, so any other fragments can jam the face, and delay that by over 100 K. Near or below the simulated amounts of Cl*, DFT's layers rebuild the face or react, so their saturation is unsure, and a real face may go on reacting.", "rev-vdW-DF2": 0.0, "r²SCAN+rVV10": 0.0, "optB88-vdW": 0.0, "RPBE": 0.0}, {"member": "AlH(CH3)2", "note": "The precursor's carbon has no sink in the model's main runs, so any that stays shuts the face, and limits the growth by assumption. A lack of deposition by the precursor alone, or a window's upper end, is therefore no sign that it's stable. In the other limit, if its carbon can also become graphite with no barrier, which may be too easy, the precursor alone first goes on depositing at 550 °C in rev-vdW-DF2. Only bare C atoms and chains become graphite, so any other fragments can jam the face, and delay that by over 100 K.", "rev-vdW-DF2": 0.0, "r²SCAN+rVV10": 0.0, "optB88-vdW": 0.0, "RPBE": 0.0}, {"member": "AlH3(N(CH3)3)", "note": "The precursor's carbon has no sink in the model's main runs, so any that stays shuts the face, and limits the growth by assumption. A lack of deposition by the precursor alone, or a window's upper end, is therefore no sign that it's stable. In the other limit, if its carbon can also become graphite with no barrier, which may be too easy, the precursor alone first goes on depositing at 550 °C in rev-vdW-DF2. Only bare C atoms and chains become graphite, so any other fragments can jam the face, and delay that by over 100 K. Near or below the simulated amounts of H*, DFT's layers rebuild the face or react, so their saturation is unsure, and a real face may go on reacting.", "rev-vdW-DF2": 0.0, "r²SCAN+rVV10": 0.0, "optB88-vdW": 0.0, "RPBE": 0.0}, {"member": "AlI3 and then H2", "note": "The precursor's carbon has no sink in the model's main runs, so any that stays shuts the face, and limits the growth by assumption. A lack of deposition by the precursor alone, or a window's upper end, is therefore no sign that it's stable. In the other limit, if its carbon can also become graphite with no barrier, which may be too easy, the precursor alone first goes on depositing at 550 °C in rev-vdW-DF2. Only bare C atoms and chains become graphite, so any other fragments can jam the face, and delay that by over 100 K.", "rev-vdW-DF2": 0.0, "r²SCAN+rVV10": 0.0, "optB88-vdW": 0.0, "RPBE": 0.0}], "agreement": {"margin": 25.0, "all methods but RPBE": {"on_each_member's_sign": {"agree": 0, "disagree": 0, "too_close_to_tell": 10}, "on_each_pair's_order": {"agree": 0, "disagree": 0, "too_close_to_tell": 45}}, "all methods": {"on_each_member's_sign": {"agree": 0, "disagree": 0, "too_close_to_tell": 10}, "on_each_pair's_order": {"agree": 0, "disagree": 0, "too_close_to_tell": 45}}, "r²SCAN+rVV10 against rev-vdW-DF2": {"on_each_member's_sign": {"agree": 0, "disagree": 0, "too_close_to_tell": 10}, "on_each_pair's_order": {"agree": 0, "disagree": 0, "too_close_to_tell": 45}, "mean_difference": 0.0, "mean_absolute_difference_as_percent_of_the_mean_size": null, "mean_absolute_difference_in_changes_between_members_as_percent_of_their_mean_size": null}, "optB88-vdW against rev-vdW-DF2": {"on_each_member's_sign": {"agree": 0, "disagree": 0, "too_close_to_tell": 10}, "on_each_pair's_order": {"agree": 0, "disagree": 0, "too_close_to_tell": 45}, "mean_difference": 0.0, "mean_absolute_difference_as_percent_of_the_mean_size": null, "mean_absolute_difference_in_changes_between_members_as_percent_of_their_mean_size": null}, "RPBE against rev-vdW-DF2": {"on_each_member's_sign": {"agree": 0, "disagree": 0, "too_close_to_tell": 10}, "on_each_pair's_order": {"agree": 0, "disagree": 0, "too_close_to_tell": 45}, "mean_difference": 0.0, "mean_absolute_difference_as_percent_of_the_mean_size": null, "mean_absolute_difference_in_changes_between_members_as_percent_of_their_mean_size": null}}}]}